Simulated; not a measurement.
{"material": "Fd-3m LaNi₂(111) on P2/c NiWO₄(010)", "family": "metals on semiconductors and insulators", "design": {"substrate": "NiWO4", "film": "LaNi2", "fit": 1}, "method": "One abrupt interface between two stoichiometric slabs in vacuum, at 0 K, with the film strained to the substrate. Indices are on the axes of each space group's standard setting. Each crystal was relaxed beforehand in r²SCAN+rVV10 in VASP. The learned potential PET-MAD ranked its faces and endings, and with D3 chose the arrangement, and but for magnetic metals and some other magnets set the film's thinning and inner displacements and each slab's far face, which DFT holds as they are. r²SCAN+rVV10 in our DFT code (PAW, 480 eV, dipole correction) relaxed up to 6 Å on each side of the interface, and the same atoms of each slab alone, for up to three pairs of endings. The values are those of the pair with the highest work of separation less the cost of its two cuts, which is the potential's less what the bare slabs gain in DFT. That pair's bare film is then compared, by its shape, with a table, made once beforehand, of the substrates that this library's calculations relaxed for the same cut of its face. Here the most like of them lies clearly above the lowest in a cell that tiles this one, of those with no more paired anions. So the film is also started from that lowest slab, strained to fit, and relaxed and run in the same way as the search's. It ends 0.23 J/m² lower, so the work of separation, the film's bare levels and the dipole are that film's. Band edges are those of the unstrained bulk crystals in HSE06, plus any spin–orbit shift, lined up by the atoms' potentials in each slab's middle, and followed to the interface along any field there.", "check_against_measurements": {"summary": "The barriers were compared with published measurements on 249 pairs, whatever face was measured and with a pair's two barriers related by its measured gap, and were 0.45 eV off for electrons and 0.53 for holes (root mean square), with the largest misses on wide gaps. Their differences between two substrates under one metal beat predicting none, though for electrons only narrowly without the gaps of over 5 eV, but those between two metals on one substrate didn't: they were 0.44 eV off against 0.38, though 70% of those measured at 0.2 eV or more had the right sign. The works were compared with those of 62 pairs, mostly from liquid drops on ceramics or glass and then raised by 28% (the median by which the solid metals' calculated surface energies exceed their liquids' measured surface tensions), and were 0.76 J/m² too high on average, most of all on nitrides, SiC and diamond, and their differences were worse than predicting none (1.04 against 0.54 J/m²). The dipole is unchecked. Where two metals' barriers were calculated to differ by 0.65 eV or more, the measured difference was typically a third of that, so a ranking of metals is the calculation's, and may not hold in real contacts. The 25 electron barriers that were calculated at 0.6 eV or less, with 1.5 eV or more for holes, were 0.5 eV too low on average. About a fifth of the library was added after this comparison: most of its magnets, ordered alloys and semimetals, every crystal of over 24 atoms, and those with Pr, Nd or a noble gas. Eleven electron barriers with those metals, seven of them Cr's, were then 0.77 eV off, or 0.43 without Cr on BN, which was 2.2 eV too low. Three more were stopped unfinished.", "properties": {"electron barrier": {"bar": "missed, with an error in a change of substrate of 0.63 eV, against a bar of 0.40 and 1.31 for predicting no change", "least_change_taken_as_resolved": "0.65 eV"}, "hole barrier": {"bar": "missed, with an error in a change of substrate of 0.80 eV, against a bar of 0.40 and 1.71 for predicting no change", "least_change_taken_as_resolved": "0.8 eV"}}, "failed": {"a barrier's change between two metals on one substrate": "an error of 0.44 eV, against a bar of 0.40 and 0.38 for predicting no change", "work of separation": "an error in a change of 1.04 J/m², against a bar of 0.45 and 0.54 for predicting no change"}}, "known_limit": "Against measurements of liquid metals on crystals with a gap, this method's works of separation did worse than predicting no change. They are those of ideal, clean faces, and can be many times the measured ones, above all on diamond, SiC and nitrides.", "warnings": ["HSE06 can miss a magnet's gap by over 1 eV. It makes those of iron(III)'s and chromium(III)'s oxides too wide, and those of manganese(II)'s compounds too narrow.", "Nothing tests how far the two crystals would react in time, or whether this interface could be grown. Other faces, endings or oxygen contents can give very different values."], "caution": "Some of these results are doubtful; see the notes after them.", "substrate": {"formula": "NiWO4", "space_group": "P2/c", "lattice_lengths_A": [4.557, 5.634, 4.89], "face": "(010)", "cells_in_the_ending": 1, "outer_planes_before_relaxing": "Ni₂O₄, W₂ at 1.1 Å, O₄ at 1.5 Å, O₄ at 2.7 Å", "on_the_relaxed_bare_face": "each element's outermost atom lies at a depth of 0.0 Å for O, 0.4 Å for Ni and 1.1 Å for W", "hse06_gap_eV": 3.84, "r2scan_rvv10_gap_without_spin_orbit_coupling_eV": 2.11, "spin_orbit_coupling_included": false, "bare_ionisation_energy_eV": 7.51, "bare_electron_affinity_eV": 3.67}, "film": {"formula": "LaNi2", "space_group": "Fd-3m", "lattice_lengths_A": [7.277, 7.277, 7.277], "face": "(111)", "cells_in_the_ending": 1, "outer_planes_before_relaxing": "Ni, La at 0.5 Å, Ni₃ at 2.1 Å", "on_the_relaxed_bare_face": "each element's outermost atom lies at a depth of 0.0 Å for La and 0.7 Å for Ni", "note": "The lattice lengths are the unstrained crystal's, and the bare levels the strained film's.", "bare_work_function_eV": 3.2}, "fit": "2 cells of LaNi₂(111) on 1 of NiWO₄(010), with [10-1] along [001], in 44.6 Å² and 132 atoms; the film is strained by +2.3% and −5.0% in the plane and +1.7% along its normal", "values": {"electron_barrier_eV": 0.67, "hole_barrier_eV": 3.17, "work_of_separation_J_per_m2": null, "shortest_distance_across_A": 1.96, "interface_dipole_eV": -1.14}, "standard_errors": {"electron_barrier_eV": 0.2, "hole_barrier_eV": 0.2, "interface_dipole_eV": 0.2}, "definitions": {"electron_barrier_eV": "The substrate's conduction edge less the Fermi level.", "hole_barrier_eV": "The Fermi level less the substrate's valence edge.", "work_of_separation_J_per_m2": "The energy to part the interface into two relaxed slabs, with the film still strained.", "shortest_distance_across_A": "The shortest distance between an atom of the substrate and one of the film.", "interface_dipole_eV": "How far joining raises the film's levels against the substrate's, from where a common vacuum level puts them.", "standard_errors": "Rough allowances for tied endings, a field in a slab, charge in r²SCAN's bands or a semimetal's gap on the k-mesh. They aren't statistical, and leave out the method's own error."}, "search": ["NiWO₄ ends, before relaxing and in one cell of its face, in Ni₂O₄, W₂ at 1.1 Å, O₄ at 1.5 Å, O₄ at 2.7 Å", "LaNi₂ ends, before relaxing and in one cell of its face, in Ni, La at 0.5 Å, Ni₃ at 2.1 Å", "the potential has no spin, and was given Mg in place of Ni"], "other_endings": ["with LaNi₂ ending in La, Ni₃ at 1.6 Å, the search's own cells rank 0.46 J/m² behind in the same DFT, and that pair was taken no further"], "bonding": "shortest distance across 1.96 Å (Ni–O, the film's atom first); contacts within 1.17 times their covalent radii and 0.7 Å of both atoms' shortest: Ni–O 4.5 per nm² at 1.96–2.00 Å, Ni–Ni 2.2 per nm² at 2.33 Å, La–O 9.0 per nm² at 2.35–2.62 Å, La–Ni 4.5 per nm² at 2.86–3.02 Å", "magnetism": ["bulk NiWO₄ is antiferromagnetic, with 1.6 µB on Ni, which came lowest from 7 collinear starts in VASP's r²SCAN before it was relaxed, by 11 meV for each magnetic atom; longer and non-collinear orders weren't tried, and the real crystal's may differ", "in our DFT code's spheres, which differ from VASP's, its magnetic atoms nearest the interface have 0.8 to 1.1 µB on Ni, against 1.6 µB on Ni at the bare face; inside the slab they have 1.6 µB on Ni", "NiWO₄'s cells are counted as magnetic ones, and its slab's moments needn't cancel", "NiWO₄'s edges leave out spin–orbit coupling", "with spins started as in the bulk, the joined cell has 0.4 µB, and its parts 0.0"], "moments_of_the_structures_atoms_bohr_magnetons": [-0.02, 0.02, 0.02, -0.02, 1.57, -1.57, -0.0, 0.0, -0.04, 0.04, 0.04, -0.04, 0.02, -0.02, -0.02, 0.02, 0.0, 0.0, 1.64, -1.64, 0.05, -0.05, -0.05, 0.05, -0.05, 0.05, 0.05, -0.05, 1.63, -1.63, 0.0, 0.0, -0.02, 0.02, 0.02, -0.02, 0.02, -0.02, -0.02, 0.02, 0.0, -0.0, 1.62, -1.62, 0.06, -0.06, -0.06, 0.06, -0.05, 0.05, 0.05, -0.05, 1.62, -1.62, -0.0, 0.0, -0.02, 0.02, 0.02, -0.02, 0.02, -0.02, -0.02, 0.02, -0.0, 0.0, 1.62, -1.62, 0.06, -0.06, -0.06, 0.06, -0.05, 0.05, 0.06, -0.06, 1.61, -1.62, 0.0, -0.0, -0.02, 0.02, 0.02, -0.02, 0.02, -0.0, 0.0, 0.01, -0.01, -0.05, 1.07, -0.78, 0.01, -0.01, 0.01, 0.01, 0.0, -0.0, -0.0, -0.0, -0.0, -0.0, 0.0, -0.0, -0.0, -0.0, -0.01, 0.0, -0.0, 0.09, 0.09, 0.0, -0.01, 0.32, -0.0, -0.0, -0.0, 0.0, 0.0, 0.01, 0.0, 0.01, -0.0, 0.0, 0.01, 0.0, -0.0, -0.04, -0.04, -0.01, 0.01, -0.2], "structure": {"cell_A": [[4.89, 0.0, 0.0], [-0.04, 9.114, 0.0], [0.0, 0.0, 50.4]], "symbols": "O O O O Ni Ni W W O O O O O O O O W W Ni Ni O O O O O O O O Ni Ni W W O O O O O O O O W W Ni Ni O O O O O O O O Ni Ni W W O O O O O O O O W W Ni Ni O O O O O O O O Ni Ni W W O O O O O O O O W W Ni Ni O O O O La Ni Ni Ni La Ni La Ni Ni Ni La Ni La Ni Ni Ni La Ni La Ni Ni Ni La Ni La Ni Ni Ni La Ni La Ni Ni Ni La Ni", "substrate_atoms": 96, "positions_from_the_learned_potential_A": [[4.53, 5.73, 7.63], [2.75, 7.94, 7.63], [4.55, 1.18, 7.63], [2.77, 3.38, 7.63], [1.18, 9.11, 8.14], [1.2, 4.56, 8.14], [3.64, 6.83, 8.71], [3.66, 2.28, 8.71], [2.14, 5.81, 9.24], [0.24, 7.86, 9.24], [2.16, 1.26, 9.24], [0.26, 3.3, 9.24], [2.7, 7.86, 10.42], [4.57, 5.82, 10.42], [2.72, 3.3, 10.42], [4.59, 1.26, 10.42], [1.19, 6.84, 10.89], [1.21, 2.28, 10.89], [3.63, 9.11, 11.74], [3.65, 4.55, 11.74], [0.43, 8.0, 12.0], [1.95, 5.67, 12.0], [0.45, 3.45, 12.0], [1.97, 1.11, 12.0], [4.4, 5.65, 13.42], [2.87, 8.02, 13.42], [4.42, 1.09, 13.42], [2.89, 3.46, 13.42], [1.18, 9.11, 13.62], [1.2, 4.56, 13.62], [3.64, 6.84, 14.54], [3.66, 2.28, 14.54], [2.07, 5.82, 14.95], [0.31, 7.85, 14.95], [2.09, 1.26, 14.95], [0.33, 3.29, 14.95], [2.76, 7.85, 16.17], [4.52, 5.82, 16.17], [2.78, 3.29, 16.17], [4.54, 1.26, 16.17], [1.19, 6.84, 16.57], [1.21, 2.28, 16.57], [3.67, 0.0, 17.49], [3.65, 4.56, 17.49], [0.43, 8.02, 17.69], [1.96, 5.65, 17.69], [0.45, 3.46, 17.69], [1.98, 1.09, 17.69], [4.4, 5.65, 19.05], [2.87, 8.02, 19.05], [4.42, 1.09, 19.05], [2.89, 3.46, 19.05], [1.18, 9.11, 19.26], [1.2, 4.56, 19.26], [3.64, 6.84, 20.18], [3.66, 2.28, 20.18], [2.07, 5.82, 20.58], [0.31, 7.85, 20.58], [2.09, 1.26, 20.58], [0.33, 3.29, 20.58], [2.76, 7.85, 21.8], [4.52, 5.82, 21.8], [2.78, 3.29, 21.8], [4.54, 1.26, 21.8], [1.19, 6.84, 22.2], [1.21, 2.28, 22.2], [3.67, 0.0, 23.12], [3.65, 4.56, 23.12], [0.43, 8.02, 23.33], [1.96, 5.65, 23.33], [0.45, 3.46, 23.33], [1.98, 1.09, 23.33], [4.42, 5.69, 24.82], [2.94, 8.01, 24.8], [4.41, 1.11, 24.74], [2.85, 3.45, 24.7], [1.17, 9.05, 24.91], [1.21, 4.61, 25.0], [3.73, 6.9, 25.94], [3.52, 2.22, 25.79], [2.22, 5.85, 26.44], [0.38, 7.88, 26.4], [1.96, 1.25, 26.22], [0.1, 3.37, 26.37], [2.8, 7.94, 27.53], [4.69, 5.93, 27.65], [2.54, 3.26, 27.34], [4.4, 1.23, 27.45], [1.37, 6.91, 28.13], [1.04, 2.25, 27.81], [3.61, 0.05, 28.84], [3.7, 4.44, 28.21], [0.2, 7.94, 29.27], [2.25, 5.58, 29.04], [0.21, 3.24, 29.19], [2.01, 1.18, 28.97], [4.08, 0.02, 42.77], [0.42, 7.54, 41.16], [2.84, 7.53, 41.16], [1.67, 0.77, 41.17], [4.11, 0.82, 39.64], [4.08, 6.85, 38.99], [1.62, 8.35, 38.48], [2.86, 6.07, 36.91], [0.41, 6.08, 36.91], [4.07, 8.35, 36.91], [1.62, 8.32, 35.3], [4.08, 0.69, 34.83], [4.07, 6.78, 34.13], [2.83, 8.98, 32.54], [0.34, 9.03, 32.68], [1.57, 6.73, 32.69], [3.69, 6.47, 30.8], [1.42, 8.17, 30.68], [1.61, 4.58, 42.77], [2.88, 2.98, 41.16], [0.42, 2.97, 41.16], [4.09, 5.32, 41.17], [1.64, 5.38, 39.64], [1.65, 2.29, 38.99], [4.09, 3.8, 38.48], [0.43, 1.51, 36.91], [2.88, 1.52, 36.91], [1.64, 3.8, 36.91], [4.1, 3.81, 35.33], [1.65, 5.29, 34.84], [1.64, 2.17, 34.27], [0.45, 4.49, 32.79], [2.88, 4.43, 32.74], [4.1, 2.12, 32.76], [1.73, 2.19, 31.04], [4.25, 3.63, 30.85]], "relaxed_positions_A": [[4.53, 5.73, 7.63], [2.75, 7.94, 7.63], [4.55, 1.18, 7.63], [2.77, 3.38, 7.63], [1.18, 9.11, 8.14], [1.2, 4.56, 8.14], [3.64, 6.83, 8.71], [3.66, 2.28, 8.71], [2.14, 5.81, 9.24], [0.24, 7.86, 9.24], [2.16, 1.26, 9.24], [0.26, 3.3, 9.24], [2.7, 7.86, 10.42], [4.57, 5.82, 10.42], [2.72, 3.3, 10.42], [4.59, 1.26, 10.42], [1.19, 6.84, 10.89], [1.21, 2.28, 10.89], [3.63, 9.11, 11.74], [3.65, 4.55, 11.74], [0.43, 8.0, 12.0], [1.95, 5.67, 12.0], [0.45, 3.45, 12.0], [1.97, 1.11, 12.0], [4.4, 5.65, 13.42], [2.87, 8.02, 13.42], [4.42, 1.09, 13.42], [2.89, 3.46, 13.42], [1.18, 9.11, 13.62], [1.2, 4.56, 13.62], [3.64, 6.84, 14.54], [3.66, 2.28, 14.54], [2.07, 5.82, 14.95], [0.31, 7.85, 14.95], [2.09, 1.26, 14.95], [0.33, 3.29, 14.95], [2.76, 7.85, 16.17], [4.52, 5.82, 16.17], [2.78, 3.29, 16.17], [4.54, 1.26, 16.17], [1.19, 6.84, 16.57], [1.21, 2.28, 16.57], [3.67, 0.0, 17.49], [3.65, 4.56, 17.49], [0.43, 8.02, 17.69], [1.96, 5.65, 17.69], [0.45, 3.46, 17.69], [1.98, 1.09, 17.69], [4.4, 5.65, 19.05], [2.87, 8.02, 19.05], [4.42, 1.09, 19.05], [2.89, 3.46, 19.05], [1.18, 9.11, 19.26], [1.2, 4.56, 19.26], [3.64, 6.84, 20.18], [3.66, 2.28, 20.18], [2.07, 5.82, 20.58], [0.31, 7.85, 20.58], [2.09, 1.26, 20.58], [0.33, 3.29, 20.58], [2.76, 7.85, 21.8], [4.52, 5.82, 21.8], [2.78, 3.29, 21.8], [4.54, 1.26, 21.8], [1.19, 6.84, 22.2], [1.21, 2.28, 22.2], [3.67, 0.0, 23.12], [3.65, 4.56, 23.12], [0.43, 8.02, 23.33], [1.96, 5.65, 23.33], [0.45, 3.46, 23.33], [1.98, 1.09, 23.33], [4.4, 5.66, 24.72], [2.88, 8.01, 24.71], [4.41, 1.1, 24.68], [2.88, 3.46, 24.66], [1.17, 9.1, 24.88], [1.2, 4.57, 24.89], [3.65, 6.85, 25.84], [3.6, 2.26, 25.79], [2.08, 5.83, 26.25], [0.32, 7.87, 26.27], [2.04, 1.25, 26.18], [0.27, 3.33, 26.22], [2.75, 7.88, 27.46], [4.54, 5.84, 27.51], [2.67, 3.32, 27.34], [4.49, 1.25, 27.41], [1.22, 6.83, 27.85], [1.13, 2.29, 27.75], [3.58, -0.02, 28.81], [3.57, 4.4, 28.74], [0.36, 7.97, 29.12], [2.08, 5.65, 28.96], [0.33, 3.28, 29.13], [2.07, 1.14, 28.88], [4.22, 0.11, 42.73], [0.55, 7.62, 41.12], [2.98, 7.62, 41.11], [1.8, 0.85, 41.13], [4.25, 0.91, 39.6], [4.21, 6.93, 38.95], [1.76, 8.44, 38.44], [3.0, 6.15, 36.87], [0.55, 6.16, 36.87], [4.2, 8.44, 36.87], [1.75, 8.43, 35.27], [4.21, 0.83, 34.78], [4.2, 6.91, 33.99], [2.96, 9.14, 32.54], [0.47, 9.19, 32.65], [1.69, 6.89, 32.6], [3.73, 6.62, 30.53], [1.55, 8.43, 30.66], [1.75, 4.67, 42.73], [3.02, 3.07, 41.12], [0.56, 3.06, 41.11], [4.23, 5.41, 41.13], [1.78, 5.46, 39.6], [1.79, 2.38, 38.95], [4.23, 3.88, 38.44], [0.57, 1.6, 36.87], [3.02, 1.61, 36.87], [1.78, 3.88, 36.87], [4.24, 3.97, 35.28], [1.79, 5.43, 34.76], [1.79, 2.3, 34.19], [0.62, 4.63, 32.72], [3.02, 4.6, 32.67], [4.3, 2.3, 32.73], [2.0, 2.32, 30.91], [4.39, 3.79, 30.83]], "largest_force_eV_per_A": 0.078}, "notes_on_the_results": {"warnings": ["The Fermi level has reached r²SCAN's own conduction band, whose carriers hold it back, so the barriers are less sure. The edges are read just behind the relaxed atoms.", "Alone, the slab of LaNi₂ has rearranged, moving an atom of La by 3.2 Å. Its bare levels are that slab's, and the work is measured against it.", "The joined cell is the search's own, and wasn't started again from the lower bare film, so it may not be the lowest. A lower one would have a higher work, and could have another line-up and dipole.", "The comparison with measurements had each search's own bare slabs and joined cell, so it doesn't test a work that is found this way.", "The comparison with measurements had no search of the whole zone, and took every spin–orbit shift from r²SCAN, so it doesn't test how the edges of NiWO₄ are found here."], "why_null": "Values of work_of_separation_J_per_m2 that aren't known to be sound are left out."}, "run_times": ["structure search with the learned potential PET-MAD and D3 (132 atoms): 314 s on 16 vCPUs (AMD EPYC).", "r²SCAN+rVV10 potentials and edges of a bulk crystal in our DFT code (24 atoms): 18 s on 16 vCPUs (AMD EPYC).", "HSE06 band edges of a bulk crystal in our DFT code (24 atoms): 15 s on 60 vCPUs (AMD EPYC).", "r²SCAN+rVV10 relaxation of a slab in our DFT code, 6 runs (96 to 132 atoms): 584 to 4,133 s each on 16 vCPUs (AMD EPYC, Intel Xeon).", "r²SCAN+rVV10 single point of a slab in our DFT code, 2 runs (132 atoms): 812 to 1,676 s each on 60 vCPUs (Intel Xeon).", "r²SCAN+rVV10 single point of a slab in our DFT code (96 atoms): 480 s on 16 vCPUs (Intel Xeon).", "r²SCAN+rVV10 relaxation of a slab in our DFT code, 2 runs (36 atoms): 237 to 360 s each on 16 vCPUs (Intel Xeon).", "r²SCAN+rVV10 single point of a slab in our DFT code, 2 runs (36 atoms): 201 to 331 s each on 16 vCPUs (Intel Xeon).", "r²SCAN+rVV10 relaxation of the film that starts from the table's slab in our DFT code (36 atoms): 224 s on 16 vCPUs (Intel Xeon).", "r²SCAN+rVV10 single point of the film that starts from the table's slab in our DFT code (36 atoms): 638 s on 16 vCPUs (Intel Xeon).", "HSE06 band edges of NiWO₄, at listed points and over the zone, in our DFT code (24 atoms): 33 s on 16 vCPUs (AMD EPYC)."]}